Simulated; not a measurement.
{"formula": "OsOCl3", "space_group": "P4_2/mnm", "property": "Bader charges", "method": {"name": "r²SCAN+rVV10, with Bader's analysis of the density", "program": "our DFT code", "known_error": "In our tests on over 100 crystals, our DFT code's and VASP's mean charges of an element differed by 0.01 e in the median, and by about 0.3 e at most, in perchlorates, where our DFT code's match a calculation with all the electrons."}, "notes": ["Sites are numbered by element in the order of the structure's list, and are given only where an element's atoms differ by 0.05 e or more.", "A Bader charge is not an oxidation state: in a salt it's usually smaller, and in an alloy it also counts how the atoms share the space.", "Our own script averages the atoms' charges, and gives any maximum of the density on a bond between two like atoms of a non-metal or metalloid to those atoms.", "The values leave out spin–orbit coupling.", "The remaining notes are on the crystal's structure and ground state.", "Without a U, the gap in r²SCAN+rVV10 of a compound with moments on an open d shell can be several times too narrow.", "The magnetic orders were compared without spin–orbit coupling, which is strong on Os, and can change which is lowest.", "r²SCAN+rVV10 can choose the wrong magnetic order, or give one to a crystal that really has none."], "caution": "The crystal's structure or ground state is in some doubt; see the notes after the results.", "values": {"mean_charges_e": {"Os": 1.95, "O": -0.9, "Cl": -0.35}, "charges_of_unlike_sites_e": {"Cl1": -0.4, "Cl2": -0.32}, "mean_basin_volumes_Å3": {"Os": 12.3, "O": 12.3, "Cl": 26.2}}, "structure": {"cell": {"a": 10.562, "c": 3.703}, "sites": [["Os", "4f", 0.1225, 0.1225, 0], ["O", "4g", 0.3812, 0.6188, 0], ["Cl", "4g", 0.1084, 0.8916, 0], ["Cl", "8i", 0.1099, 0.3355, 0]], "relaxed_in": "r²SCAN+rVV10", "starting_structure": "a guess, made by putting other elements into another crystal's structure, and relaxing or resizing it with learned potentials"}, "ground_state": {"method": "r²SCAN+rVV10", "program": "our DFT code", "energy_above_hull_meV_per_atom": 0, "magnetic_order": "antiferromagnetic"}, "notes_on_the_results": {"notes": ["The remaining notes are on the crystal's structure and ground state.", "In its magnetic order, a distortion shifts atoms by up to 0.03 Å, which is averaged out in the structure that is given.", "The ground state's band edges weren't searched for again with spin–orbit coupling, so its gap with that may be too wide."]}, "run_times": {"this_property": ["Our DFT code, r²SCAN+rVV10 single point with Bader charges (40 atoms, 54 k-points, spin-polarised): 1.8 min on 16 vCPUs (Intel Xeon)."]}}